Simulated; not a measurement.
{"formula": "RbCa2IO6", "space_group": "Pnnm", "property": "effective masses", "method": {"name": "r²SCAN without spin–orbit coupling or phonons, as the bare bands' conductivity masses, averaged over each edge's carriers at 300 K", "program": "The DFT code and BoltzTraP2 26.3.1", "known_error": "We have no test on bands as narrow as its holes', whose masses depend strongly on the functional, and whose real carriers often hop as small polarons, while in our tests the electrons' masses of 12 semiconductors were 8% off HSE06's."}, "notes": ["A carrier's mass is the harmonic mean over directions.", "The distance to the next band is the least at one k-point, among the states within 0.1 eV of the edge.", "The remaining notes are on the crystal's structure and ground state.", "The gap in r²SCAN is typically 20 to 30% too narrow, by our tests."], "structure": {"cell": {"a": 5.677, "b": 6.231, "c": 8.474}, "sites": [["Rb", "2a", 0, 0, 0], ["Ca", "4f", 0, 0.5, 0.2167], ["I", "2b", 0, 0, 0.5], ["O", "4g", 0.212, 0.3581, 0], ["O", "8h", 0.1254, 0.1836, 0.3417]], "relaxed_in": "r²SCAN", "starting_structure": "a guess, made by putting other elements into another crystal's structure, and relaxing or resizing it with learned potentials"}, "values": {"electron_mass_mₑ": 0.68, "electron_masses_by_direction_mₑ": {"along b": 0.63, "along a": 0.7, "along c": 0.73}, "electron_density_of_states_mass_mₑ": 0.65, "effective_density_of_conduction_states_at_300_K_per_cm3": 1.3e+19, "conduction_bottom_at": "Γ", "distance_to_the_next_conduction_band_eV": 0.36, "hole_mass_mₑ": 9.5, "hole_masses_by_direction_mₑ": {"along b": 7.2, "along c": 8.1, "along a": 19}, "hole_density_of_states_mass_mₑ": 10, "effective_density_of_valence_states_at_300_K_per_cm3": 8.1e+20, "valence_top_at": "Γ", "distance_to_the_next_valence_band_eV": 0.0}, "ground_state": {"method": "r²SCAN", "program": "dft", "energy_above_hull_meV_per_atom": 0, "magnetic_order": "none"}, "run_times": {"this_property": ["r²SCAN single point with band energies, 5 runs (20 atoms, 36 k-points): from 9 s (bands at 94 k-points) to 22 s (bands at 212 k-points) on 16 vCPUs, summing to 79 s.", "r²SCAN single point with band energies (20 atoms, 36 k-points, bands at 1 k-point): 16 s on 4 vCPUs (Intel Xeon).", "BoltzTraP2, band interpolation and Boltzmann transport (20 atoms, 8 bands, 324 irreducible k-points): 5 s on 4 vCPUs (Intel Xeon).", "Together these used 22 vCPU-minutes."]}}